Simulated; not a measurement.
{"formula": "SeS", "space_group": "P1", "property": "relaxed structure and formation energy", "method": {"name": "r²SCAN+rVV10", "program": "dft", "known_error": "On crystals of molecules or chains in our tests, it missed measured formation enthalpies by 0.07 eV per atom and volumes by 3% on average. Its competing phases and elements may have used one too. Put on one zero, their energies agreed within 0.13 meV per atom in nine of ten, but about one magnetic run in fifty ended in another state."}, "notes": ["A learned potential took the relaxation's first steps, and DFT finished it. No distortion of lower symmetry was looked for, except any that an order of spins or orbitals brings, so the crystal may be unstable against one.", "The hull is built from a list of measured and predicted phases of these elements, in the same method. Most of those were relaxed by a learned potential and then loosely by DFT, which in a few left the potential's cell as it was.", "A label such as Se1 counts that element's sites, in the structure's order.", "The formation energy is relative to trigonal Se and orthorhombic S₈.", "Our list of phases has no other structure of this formula, so none was compared.", "The gap in r²SCAN+rVV10 is typically 20 to 30% too narrow, by our tests."], "values": {"formation_energy_eV_per_atom": 0.042, "energy_above_hull_meV_per_atom": 42, "cohesive_energy_eV_per_atom": 2.85, "band_gap_eV": 1.6, "gap_is_direct": false, "least_direct_gap_eV": 1.82, "density_g_per_cm3": 3.59, "volume_Å3_per_atom": 25.71, "magnetic_order": "none", "dimensions_of_bonding": 1, "is_polar": true, "nearest_neighbours_Å": {"S–S": 2.06, "Se–S": 2.23}, "neighbours": {"Se1": "1 S at 2.25 Å and 1 Se at 2.38 Å (S–Se–Se 104°)", "Se2": "2 S at 2.23 and 2.24 Å (103° apart)", "Se3": "1 S at 2.24 Å and 1 Se at 2.38 Å (S–Se–Se 103°)", "S1": "1 S at 2.06 Å and 1 Se at 2.25 Å (S–S–Se 105°)", "S2": "2 Se at 2.23 and 2.24 Å (105° apart)", "S3": "1 S at 2.06 Å and 1 Se at 2.24 Å (S–S–Se 106°)"}, "lowest_mixture_of_other_formulas": [{"formula": "S", "share_of_atoms": 0.5}, {"formula": "Se", "share_of_atoms": 0.5}], "energy_above_that_mixture_meV_per_atom": 42}, "measured": ["Measured on Se4S4 (phase not stated): density 3.2 g/cm³."], "structure": {"cell": {"a": 4.273, "b": 4.34, "c": 9.434, "alpha": 89.98, "beta": 90.27, "gamma": 118.15}, "sites": [["Se", "1a", 0, 0, 0], ["Se", "1a", 0.0042, 0.0058, 0.5108], ["Se", "1a", 0.7728, 0.2282, 0.1783], ["S", "1a", 0.5772, 0.8123, 0.8314], ["S", "1a", 0.5829, 0.811, 0.3437], ["S", "1a", 0.7697, 0.1977, 0.6795]], "relaxed_in": "r²SCAN+rVV10", "before_relaxation": {"source": "a guess, made by putting other elements into another crystal's structure, and relaxing or resizing it with learned potentials", "space_group": "P1", "cell": {"a": 4.724, "b": 4.738, "c": 9.357, "alpha": 90.87, "beta": 90.12, "gamma": 119.38}, "sites": [["Se", "1a", 0, 0, 0], ["Se", "1a", 0.0024, 0.0023, 0.5103], ["Se", "1a", 0.7932, 0.2044, 0.1786], ["S", "1a", 0.6123, 0.8294, 0.8317], ["S", "1a", 0.619, 0.825, 0.3426], ["S", "1a", 0.7881, 0.1767, 0.6796]]}}, "notes_on_the_results": {"notes": ["The strongest bonds, judged by their lengths, form chains, and the shortest contact between those is Se–S at 3.35 Å.", "No moments survive from a start with parallel spins.", "The band gap is indirect, from the zone-boundary point k = (0.5, −0.5, 0) to a point near k = (0.33, 0.32, 0). The least direct gap lies at a point near k = (−0.38, 0.62, 0.01). Here k is in the reciprocal axes of the conventional cell."]}, "run_times": {"relaxation_and_ground_state": ["The learned potential PET-MAD, first guess at the structure, which DFT may not use (6 atoms): 13 s on 4 vCPUs (AMD EPYC).", "r²SCAN+rVV10 single point (6 atoms, 60 k-points, spin-polarised): 39 s on 4 vCPUs (AMD EPYC).", "r²SCAN+rVV10 relaxation, 3 runs (6 atoms): from 12 s (60 k-points, 7 steps) to 25 s (252 k-points, 8 steps) on 16 vCPUs (AMD EPYC), summing to 51 s.", "r²SCAN+rVV10 single point with band energies (6 atoms, 60 k-points, bands at 205 k-points): 10 s on 16 vCPUs (AMD EPYC).", "r²SCAN+rVV10 single point with band energies, 4 runs (6 atoms, 60 k-points): from 8 s (bands at 15 k-points) to 34 s (bands at 60 k-points) on 4 vCPUs (AMD EPYC), summing to 72 s.", "Together these used 25 vCPU-minutes."]}}